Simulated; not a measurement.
{"material": "amorphous Ge₂₂Si₁₀S₆₈", "family": "chalcogenide glasses", "design": {"Ge": 22, "As": 0, "Sb": 0, "Si": 10, "Ga": 0, "chalcogens": {"S": 100}}, "nominal_atomic_percent": {"Ge": 22, "Si": 10, "S": 68.0}, "method": "One small cell of this glass, which a learned potential quenched from the melt. r²SCAN-D3 in the DFT code relaxed the atoms without spin, in a cell whose volume the potential had set, and HSE06 was run on the result. A gap lies between a cell's highest filled and lowest empty levels at Γ. The gap without tail states leaves about four orbitals per hundred atoms out of each band. The formation energy is from the elements' crystals, with no correction. The quench is many orders of magnitude faster than any real melt's, and the glass has no hydrogen or pores, so a deposited film may be denser or lighter. This composition may crystallise or unmix when it is really melted. In tests r²SCAN-D3 lowered the potential's resting cells by 20 to 75 meV/atom, so the potential's structures are approximate.", "check_against_measurements": "None of these values has been checked against measurements.", "atoms_in_the_cell": {"Ge": 18, "S": 55, "Si": 8}, "shows_crystalline_order": false, "formation_energy_ev_per_atom": -0.384, "r2scan_gap_ev": 1.491, "r2scan_gap_without_tail_states_ev": 2.617, "hse06_gap_ev": 2.198, "hse06_gap_without_tail_states_ev": 3.368, "relaxation": {"converged": true, "steps": 11, "energy_change_ev": -1.207, "largest_force_left_ev_per_angstrom": 0.03}, "structure_from_the_learned_potential": {"cubic_cell_side_angstrom": 13.683, "positions_angstrom": {"Ge": [[7.869, 1.886, 0.407], [12.177, 10.719, 3.115], [2.799, 10.862, 12.178], [7.662, 7.584, 1.671], [3.19, 2.898, 9.036], [8.157, 11.546, 9.288], [13.285, 3.059, 12.133], [4.579, 3.537, 6.245], [13.007, 1.743, 1.631], [12.012, 7.455, 4.352], [2.098, 1.266, 5.887], [7.804, 4.647, 1.532], [0.698, 8.05, 1.937], [2.799, 7.585, 13.568], [7.007, 11.271, 1.895], [10.099, 13.227, 1.749], [5.562, 12.844, 13.461], [7.326, 8.054, 8.875]], "S": [[0.623, 10.033, 2.964], [1.67, 3.017, 10.877], [0.728, 6.388, 10.414], [10.982, 1.308, 2.736], [5.782, 1.771, 6.919], [8.439, 12.54, 3.093], [10.864, 5.856, 5.409], [9.051, 6.103, 2.672], [9.517, 11.672, 7.523], [2.09, 12.842, 5.139], [3.389, 2.608, 4.622], [12.248, 12.208, 4.801], [8.622, 3.858, 13.303], [0.648, 8.15, 13.376], [0.826, 11.573, 12.985], [4.124, 9.34, 13.142], [6.48, 10.103, 8.99], [13.428, 7.783, 6.05], [0.485, 13.46, 2.169], [5.647, 6.565, 8.877], [10.705, 9.162, 3.775], [7.248, 11.374, 13.354], [0.392, 4.641, 13.458], [8.855, 8.41, 13.635], [9.484, 11.323, 11.056], [7.437, 2.655, 2.486], [3.515, 5.807, 12.343], [13.307, 4.489, 7.614], [8.038, 1.247, 9.477], [4.089, 12.63, 11.799], [11.724, 3.877, 10.745], [3.104, 4.536, 7.58], [9.352, 0.342, 13.483], [6.829, 9.253, 2.913], [12.861, 6.519, 2.516], [5.948, 1.33, 13.094], [11.417, 11.522, 1.163], [1.936, 10.099, 10.259], [11.423, 6.805, 8.847], [7.528, 8.116, 12.102], [13.677, 1.679, 5.232], [5.914, 5.149, 5.472], [2.454, 1.013, 8.102], [5.156, 3.039, 10.126], [10.675, 10.023, 8.053], [4.999, 12.322, 1.871], [12.74, 1.151, 13.022], [2.776, 7.209, 2.091], [8.135, 7.396, 6.911], [6.798, 13.281, 9.696], [8.037, 4.158, 8.113], [12.295, 9.327, 11.172], [8.789, 7.671, 10.527], [12.756, 12.254, 9.909], [6.112, 6.043, 1.11]], "Si": [[6.632, 2.65, 8.636], [12.777, 5.292, 9.523], [6.839, 5.746, 7.301], [0.229, 13.448, 4.267], [12.245, 6.239, 6.963], [11.241, 10.743, 10.002], [0.117, 10.827, 11.104], [1.644, 5.012, 11.763]]}}, "structure_relaxed_by_dft": {"cubic_cell_side_angstrom": 13.683, "positions_angstrom": {"Ge": [[7.868, 1.957, 0.502], [12.17, 10.66, 3.091], [2.798, 10.936, 12.161], [7.737, 7.764, 1.508], [3.194, 2.715, 9.188], [8.236, 11.656, 9.281], [13.304, 2.848, 12.132], [4.539, 3.549, 6.326], [13.121, 1.803, 1.833], [11.967, 7.381, 4.325], [2.002, 1.222, 5.988], [7.824, 4.793, 1.332], [0.606, 7.879, 1.83], [2.716, 7.646, 13.518], [6.987, 11.315, 2.008], [10.084, 13.262, 1.913], [5.48, 12.92, 0.059], [7.23, 8.16, 8.924]], "S": [[0.561, 9.841, 2.853], [2.021, 2.925, 11.195], [0.803, 6.106, 10.147], [11.08, 1.233, 2.923], [5.787, 1.802, 6.913], [8.453, 12.49, 3.254], [10.801, 5.732, 5.282], [9.1, 6.246, 2.442], [9.524, 11.947, 7.468], [2.192, 12.824, 5.25], [3.192, 2.726, 4.797], [12.417, 12.008, 4.831], [8.47, 3.83, 13.111], [0.539, 7.971, 13.268], [0.746, 11.474, 12.83], [4.041, 9.406, 13.195], [6.524, 10.248, 8.97], [13.359, 7.669, 6.043], [0.678, 13.513, 2.216], [5.36, 6.931, 8.772], [10.686, 9.119, 3.798], [7.16, 11.478, 13.484], [0.358, 4.551, 13.345], [8.867, 8.799, 13.534], [9.676, 11.275, 10.93], [7.539, 2.921, 2.511], [3.485, 5.958, 12.236], [13.375, 4.311, 7.354], [8.159, 1.302, 9.489], [4.018, 12.787, 12.058], [11.985, 3.384, 10.444], [3.273, 4.507, 7.926], [9.322, 0.38, 13.648], [6.819, 9.253, 2.895], [12.829, 6.389, 2.528], [5.862, 1.398, 13.374], [11.358, 11.537, 1.2], [2.188, 10.351, 10.093], [11.359, 6.395, 8.768], [7.472, 8.712, 12.049], [13.579, 1.501, 5.317], [5.755, 5.254, 5.577], [2.305, 0.941, 8.215], [5.126, 2.527, 10.262], [10.67, 10.244, 7.801], [4.989, 12.356, 2.165], [12.729, 1.087, 13.133], [2.716, 7.159, 2.01], [8.147, 7.332, 7.064], [6.922, 13.347, 9.888], [7.752, 4.326, 8.459], [12.51, 9.286, 10.659], [8.467, 7.498, 10.651], [12.865, 12.379, 9.743], [6.207, 6.289, 0.839]], "Si": [[6.612, 2.556, 8.717], [12.855, 4.982, 9.31], [6.636, 5.862, 7.437], [0.331, 13.341, 4.269], [12.217, 6.035, 6.835], [11.388, 10.832, 9.739], [0.252, 10.881, 10.835], [1.673, 5.006, 11.731]]}}, "run_times": ["a learned potential's quench at 0.5 K/ps in LAMMPS, 4 melts to a run, 4 runs (400 atoms): 4,484 to 4,574 s each on 4 vCPUs (Intel Xeon).", "a learned potential's quench of 6 small cells in LAMMPS (81 atoms): 156 s on 4 vCPUs (Intel Xeon).", "r²SCAN-D3 relaxation, 6 runs (79 to 81 atoms): 50 to 421 s each on 16 vCPUs (AMD EPYC, Intel Xeon).", "r²SCAN-D3 single point, 6 runs (79 to 81 atoms): 6 to 12 s each on 16 vCPUs (AMD EPYC, Intel Xeon).", "HSE06 single point, 6 runs (79 to 81 atoms): 27 to 36 s each on 16 vCPUs (AMD EPYC)."]}